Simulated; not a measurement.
{"material": "Cmcm Zr₃AlN(010) on F-43m ZnS(110)", "family": "metals on semiconductors and insulators", "design": {"substrate": "ZnS", "film": "Zr3AlN", "fit": 1}, "method": "One abrupt interface between two stoichiometric slabs in vacuum, at 0 K, with the film strained to the substrate. Each crystal was relaxed beforehand in r²SCAN+rVV10 in VASP. The learned potential PET-MAD ranked its faces and endings, and with D3 chose the arrangement, and but for a ferromagnet set the film's thinning and inner displacements and each slab's far face, which DFT holds as they are. r²SCAN+rVV10 in our DFT code (PAW, 480 eV, dipole correction) relaxed up to 6 Å on each side of the interface, and the same atoms of each slab alone, for up to three pairs of endings. The values are those of the pair with the highest work of separation less what its two cuts cost in the potential. Band edges are those of the unstrained bulk crystals in HSE06, plus any spin–orbit shift from r²SCAN in VASP, lined up by the atoms' potentials in each slab's middle, and followed to the interface along any field there.", "check_against_measurements": {"summary": "The barriers were compared with published measurements on 249 pairs, whatever face was measured and with a pair's two barriers related by its measured gap, and were 0.45 eV off for electrons and 0.53 for holes (root mean square), with the largest misses on wide gaps. Their differences between two substrates under one metal beat predicting none, though for electrons only narrowly without the gaps of over 5 eV, but those between two metals on one substrate didn't: they were 0.44 eV off against 0.38, though 70% of those measured at 0.2 eV or more had the right sign. The works were compared with those of 62 pairs, mostly from liquid drops on ceramics or glass and then raised by 28% (the median by which the solid metals' calculated surface energies exceed their liquids' measured surface tensions), and were 0.76 J/m² too high on average, most of all on nitrides, SiC and diamond, and their differences were worse than predicting none (1.04 against 0.54 J/m²). The dipole is unchecked. Where two metals' barriers were calculated to differ by 0.65 eV or more, the measured difference was typically a third of that, so a ranking of metals is the calculation's, and may not hold in real contacts. The 25 electron barriers that were calculated at 0.6 eV or less, with 1.5 eV or more for holes, were 0.5 eV too low on average. About a fifth of the library was added after this comparison: most of its magnets, ordered alloys and semimetals, every crystal of over 24 atoms, and those with Pr, Nd or a noble gas. Eleven electron barriers with those metals, seven of them Cr's, were then 0.77 eV off, or 0.43 without Cr on BN, which was 2.2 eV too low. Three more were stopped unfinished.", "properties": {"electron barrier": {"bar": "missed, with an error in a change of substrate of 0.63 eV, against a bar of 0.40 and 1.31 for predicting no change", "least_change_taken_as_resolved": "0.65 eV"}, "hole barrier": {"bar": "missed, with an error in a change of substrate of 0.80 eV, against a bar of 0.40 and 1.71 for predicting no change", "least_change_taken_as_resolved": "0.8 eV"}}, "failed": {"a barrier's change between two metals on one substrate": "an error of 0.44 eV, against a bar of 0.40 and 0.38 for predicting no change", "work of separation": "an error in a change of 1.04 J/m², against a bar of 0.45 and 0.54 for predicting no change"}}, "warnings": ["Nothing tests whether the two crystals would react, or whether this interface could be grown. Other faces, endings or oxygen contents can give very different values."], "caution": "Some of these results are doubtful; see the notes after them.", "substrate": {"formula": "ZnS", "space_group": "F-43m", "lattice_lengths_A": [5.37, 5.37, 5.37], "face": "(110)", "cells_in_the_ending": 1, "outer_planes_before_relaxing": "ZnS, ZnS at 1.9 Å", "hse06_gap_eV": 3.4, "spin_orbit_coupling_included": true, "bare_ionisation_energy_eV": 6.79, "bare_electron_affinity_eV": 3.39}, "film": {"formula": "Zr3AlN", "space_group": "Cmcm", "lattice_lengths_A": [3.361, 11.527, 8.983], "face": "(010)", "cells_in_the_ending": 1, "outer_planes_before_relaxing": "Zr₂, Zr at 0.9 Å, N₂ at 1.5 Å, Zr at 2.0 Å", "bare_work_function_eV": 3.93}, "fit": "2 cells of Zr₃AlN(010) on 3 of ZnS(110), with [100] along [1-1-2], in 61.2 Å² and 100 atoms; the film is strained by +3.5% and −2.1% in the plane and −0.1% along its normal", "values": {"electron_barrier_eV": 1.02, "hole_barrier_eV": 2.38, "work_of_separation_J_per_m2": 2.66, "shortest_distance_across_A": 2.6, "interface_dipole_eV": -0.48}, "standard_errors": {}, "definitions": {"electron_barrier_eV": "The substrate's conduction edge less the Fermi level.", "hole_barrier_eV": "The Fermi level less the substrate's valence edge.", "work_of_separation_J_per_m2": "The energy to part the interface into two relaxed slabs, with the film still strained.", "shortest_distance_across_A": "The shortest distance between an atom of the substrate and one of the film.", "interface_dipole_eV": "How far joining raises the film's levels against the substrate's, from where a common vacuum level puts them."}, "search": ["the learned potential PET-MAD, with D3's dispersion, relaxed 30 placings of 3 pairs of endings, and has a work of separation of 2.69 J/m² for this one", "ZnS ends, before relaxing and in one cell of its face, in ZnS, ZnS at 1.9 Å", "Zr₃AlN ends, before relaxing and in one cell of its face, in Zr₂, Zr at 0.9 Å, N₂ at 1.5 Å, Zr at 2.0 Å"], "other_endings": ["in the same DFT with Zr₃AlN ending in Al, Zr₂ at 1.5 Å, Zr at 2.4 Å, N₂ at 2.9 Å, which ranks 0.66 J/m² behind: electron barrier 0.40 eV, hole barrier 3.00 eV, dipole +1.02 eV and work of separation 1.96 J/m²", "in the same DFT with Zr₃AlN ending in Al₂, Zr₂ at 1.5 Å, Zr at 2.4 Å, N₂ at 2.9 Å, which ranks 1.17 J/m² behind: electron barrier 1.09 eV, hole barrier 2.31 eV, dipole −0.26 eV and work of separation 1.49 J/m²"], "bonding": "shortest distance across 2.60 Å (Zr–S, the film's atom first); contacts within 1.17 times their covalent radii and 0.7 Å of both atoms' shortest: Zr–S 14.7 per nm² at 2.60–2.83 Å, Zr–Zn 16.3 per nm² at 2.80–3.15 Å", "structure": {"cell_A": [[3.798, 5.37, 0.0], [-7.595, 5.37, 0.0], [0.0, 0.0, 43.2]], "symbols": "Zn S Zn S Zn S Zn S Zn S Zn S Zn S Zn S Zn S Zn S Zn S Zn S Zn S Zn S Zn S Zn S Zn S Zn S Zn S Zn S Zn S Zn S Zn S Zn S Zn S Zn S Zn S Zn S Zn S Zn S Al Al Zr Zr Zr N N Zr Zr Zr Al Al Zr Zr Zr N N Zr Zr Zr Al Al Zr Zr Zr N N Zr Zr Zr Al Al Zr Zr Zr N N Zr Zr Zr", "substrate_atoms": 60, "positions_from_the_learned_potential_A": [[-1.9, 8.44, 7.68], [-3.8, 4.12, 7.11], [-3.8, 5.37, 9.05], [-1.9, 6.71, 9.15], [-1.9, 8.07, 11.06], [-3.8, 9.42, 11.01], [-3.8, 5.37, 12.93], [-1.9, 6.71, 12.93], [-1.9, 8.06, 14.83], [-3.8, 4.03, 14.83], [-3.8, 5.37, 16.73], [-1.9, 6.71, 16.73], [-1.9, 8.06, 18.63], [-3.8, 9.4, 18.63], [-3.84, 5.4, 20.46], [-1.9, 6.64, 20.45], [-1.92, 7.97, 22.29], [-3.75, 9.38, 22.41], [-4.56, 4.81, 24.39], [-1.82, 6.59, 24.19], [1.9, 3.07, 7.68], [-3.8, 9.49, 7.11], [-3.8, 10.74, 9.05], [-5.7, 6.71, 9.15], [1.9, 2.7, 11.06], [0.0, 4.05, 11.01], [-3.8, 10.74, 12.93], [-5.7, 6.71, 12.93], [1.9, 2.69, 14.83], [-3.8, 9.4, 14.83], [0.0, 0.0, 16.73], [-5.7, 6.71, 16.73], [-5.7, 8.06, 18.63], [0.0, 4.03, 18.63], [-0.01, 0.03, 20.52], [-5.71, 6.74, 20.59], [-5.64, 8.05, 22.5], [0.07, 4.03, 22.35], [-3.48, 9.75, 24.7], [-5.33, 7.19, 24.84], [-1.9, 3.07, 7.68], [-0.0, 4.12, 7.11], [0.0, 5.37, 9.05], [-1.9, 1.34, 9.15], [-1.9, 2.7, 11.06], [-3.8, 4.05, 11.01], [-0.0, 5.37, 12.93], [1.9, 6.71, 12.93], [-1.9, 2.69, 14.83], [-0.0, 4.03, 14.83], [-0.0, 5.37, 16.73], [1.9, 6.71, 16.73], [-1.9, 2.69, 18.63], [-3.8, 4.03, 18.63], [0.05, 5.39, 20.48], [-1.89, 1.4, 20.62], [-1.92, 2.85, 22.46], [-3.91, 4.05, 22.32], [0.2, 5.22, 24.33], [-1.93, 2.62, 24.88], [-4.82, 6.74, 36.09], [-1.97, 2.71, 36.03], [-4.13, 4.24, 34.81], [0.2, 1.19, 34.82], [-1.02, 4.06, 33.72], [-2.92, 5.4, 33.33], [0.88, 2.71, 33.33], [-4.81, 6.74, 32.89], [-3.6, 3.87, 31.86], [-0.34, 1.56, 31.86], [-5.76, 5.39, 30.51], [-1.01, 4.07, 30.6], [-3.26, 5.65, 29.01], [1.23, 2.45, 29.04], [-1.96, 2.71, 28.36], [-3.77, 4.01, 27.59], [-0.11, 1.4, 27.58], [-3.92, 8.1, 27.04], [-2.33, 5.01, 26.22], [0.42, 3.01, 26.18], [-2.92, 9.43, 36.09], [-0.07, 5.4, 36.03], [-2.23, 6.93, 34.81], [2.1, 3.87, 34.82], [0.88, 6.74, 33.72], [-1.02, 8.08, 33.33], [2.78, 5.4, 33.33], [-2.92, 9.43, 32.89], [-1.7, 6.55, 31.86], [1.56, 4.25, 31.86], [-3.86, 8.08, 30.49], [0.87, 6.73, 30.6], [-1.36, 8.33, 29.01], [3.13, 5.15, 29.04], [-0.07, 5.4, 28.3], [-1.91, 6.72, 27.56], [1.76, 4.07, 27.59], [-5.76, 5.38, 26.92], [-0.55, 7.77, 26.16], [2.2, 5.78, 26.28]], "relaxed_positions_A": [[-1.9, 8.44, 7.68], [-3.8, 4.12, 7.11], [-3.8, 5.37, 9.05], [-1.9, 6.71, 9.15], [-1.9, 8.07, 11.06], [-3.8, 9.42, 11.01], [-3.8, 5.37, 12.93], [-1.9, 6.71, 12.93], [-1.9, 8.06, 14.83], [-3.8, 4.03, 14.83], [-3.8, 5.37, 16.73], [-1.9, 6.71, 16.73], [-1.9, 8.06, 18.63], [-3.8, 9.4, 18.63], [-3.86, 5.4, 20.48], [-1.9, 6.64, 20.44], [-1.92, 7.97, 22.28], [-3.76, 9.38, 22.44], [-4.59, 4.83, 24.41], [-1.83, 6.59, 24.17], [1.9, 3.07, 7.68], [-3.8, 9.49, 7.11], [-3.8, 10.74, 9.05], [-5.7, 6.71, 9.15], [1.9, 2.7, 11.06], [0.0, 4.05, 11.01], [-3.8, 10.74, 12.93], [-5.7, 6.71, 12.93], [1.9, 2.69, 14.83], [-3.8, 9.4, 14.83], [0.0, 0.0, 16.73], [-5.7, 6.71, 16.73], [-5.7, 8.06, 18.63], [0.0, 4.03, 18.63], [-0.01, 0.02, 20.54], [-5.72, 6.75, 20.58], [-5.66, 8.06, 22.53], [0.07, 4.05, 22.36], [-3.39, 9.69, 24.73], [-5.4, 7.16, 24.8], [-1.9, 3.07, 7.68], [-0.0, 4.12, 7.11], [0.0, 5.37, 9.05], [-1.9, 1.34, 9.15], [-1.9, 2.7, 11.06], [-3.8, 4.05, 11.01], [0.0, 5.37, 12.93], [1.9, 6.71, 12.93], [-1.9, 2.69, 14.83], [0.0, 4.03, 14.83], [0.0, 5.37, 16.73], [1.9, 6.71, 16.73], [-1.9, 2.69, 18.63], [-3.8, 4.03, 18.63], [0.05, 5.39, 20.5], [-1.89, 1.4, 20.6], [-1.93, 2.85, 22.46], [-3.92, 4.06, 22.33], [0.11, 5.22, 24.39], [-1.91, 2.55, 24.81], [-4.8, 6.69, 36.1], [-1.95, 2.66, 36.04], [-4.11, 4.19, 34.83], [0.22, 1.13, 34.83], [-1.0, 4.01, 33.73], [-2.9, 5.35, 33.34], [0.9, 2.66, 33.35], [-4.79, 6.69, 32.9], [-3.58, 3.82, 31.88], [-0.32, 1.51, 31.88], [-5.73, 5.34, 30.53], [-0.99, 4.03, 30.56], [-3.24, 5.6, 29.02], [1.24, 2.41, 29.05], [-1.95, 2.65, 28.34], [-3.77, 3.96, 27.62], [-0.08, 1.34, 27.59], [-3.9, 8.05, 27.01], [-2.37, 4.95, 26.21], [0.39, 3.0, 26.21], [-2.9, 9.38, 36.1], [-0.05, 5.35, 36.04], [-2.21, 6.88, 34.83], [2.12, 3.82, 34.83], [0.9, 6.69, 33.73], [-1.0, 8.03, 33.34], [2.8, 5.35, 33.35], [-2.89, 9.38, 32.9], [-1.68, 6.5, 31.88], [1.58, 4.2, 31.88], [-3.84, 8.03, 30.52], [0.89, 6.67, 30.57], [-1.33, 8.26, 29.02], [3.15, 5.1, 29.04], [-0.04, 5.35, 28.26], [-1.92, 6.68, 27.54], [1.81, 4.01, 27.59], [-5.72, 5.33, 26.93], [-0.55, 7.75, 26.16], [2.25, 5.75, 26.26]], "largest_force_eV_per_A": 0.106}, "notes_on_the_results": {"known_limit": "The crystals have begun to react or mix, which the values include, where atoms have lost at least half of their shortest bonds to their own crystal and are bonded to the other: 1 Zn of ZnS (from S to Zr) and 1 S of ZnS (from Zn to Zr). Against measurements of liquid metals on crystals with a gap, this method's works of separation did worse than predicting no change. They are those of ideal, clean faces, and can be many times the measured ones, above all on diamond, SiC and nitrides. Where a line on other endings gives only their values, their warnings weren't printed. Such an ending may have a field, charge in its bands, next to no gap or rearranged atoms, as about half of those in a test of junctions did. Our DFT code often warns that a k-mesh, which is shifted off Γ, lacks the crystal's symmetry. For 107 bulk crystals with that warning, the HSE06 gaps were within 0.1 eV of VASP's. Its effect on the slabs is untested.", "warnings": ["The interface has rearranged, moving an atom of S in ZnS by 1.3 Å. The work includes that, and another search could end elsewhere."]}, "run_times": ["structure search with the learned potential PET-MAD and D3 (100 atoms): 173 s on 16 vCPUs (AMD EPYC).", "r²SCAN+rVV10 potentials and edges of a bulk crystal in our DFT code (2 atoms): 4 s on 16 vCPUs (AMD EPYC).", "HSE06 band edges of a bulk crystal in our DFT code (2 atoms): 9 s on 16 vCPUs (Intel Xeon).", "r²SCAN+rVV10 relaxation of a slab in our DFT code, 7 runs (40 to 100 atoms): 38 to 507 s each on 16 vCPUs (AMD EPYC).", "r²SCAN+rVV10 single point of a slab in our DFT code, 7 runs (40 to 100 atoms): 20 to 334 s each on 16 vCPUs (AMD EPYC, Intel Xeon)."]}